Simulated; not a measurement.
{"property": "how strain changes a point defect's energies", "host": "wurtzite ZnO", "formula": "ZnO", "defect": "Bi on a site of Zn", "symbol": "Bi_Zn", "method": "Plane-wave PAW DFT, in a supercell of 300 sites with one k-point at Γ, Gaussian smearing of 0.01 eV and no symmetry, at 0 K and without vibrations, dispersion or spin–orbit coupling. Each charge starts from its own lowest site, structure and spin, which a search of many sites, rebonded shapes and random moves had found in r²SCAN and HSE06, without strain. HSE06 relaxed the atoms to 0.005 eV/Å without strain, and to 0.01 at each strain of the series. DD-r²SCAN, r²SCAN and HSEsol each moved the atoms again, without strain. Each method has its own lattice and elastic constants, and its cutoff's middle is 510 eV in HSE06, 570 eV in DD-r²SCAN, 570 eV in r²SCAN and 570 eV in HSEsol. DD-r²SCAN is a dielectric-dependent global hybrid on r²SCAN, whose 23.1% of exact exchange is the inverse of r²SCAN's optical permittivity. Each relaxed cell was searched for lower electronic states, with an open shell's net spin held. A strained one starts from the unstrained structure and magnetic order, so another form may come lower under strain. Dipoles come from the stress less the perfect supercell's, averaged over the defect's own symmetry. Charged formation energies have Kumagai and Oba's correction, with r²SCAN's static permittivity and its slope in the strain. Their dipoles take the band edge's own slope, in place of the program's estimated offset.", "known_error": "Against measurements, and as a share of their mean size, HSE06 missed the volumes of 12 dopants in Si, Ge, GaAs and diamond by 20% on average, the pressure shifts of 16 levels in Si, Ge, GaAs and InP by 19%, and the traceless dipoles of 6 defects in Si and diamond by 26%, with every clear sign right. Most of those levels' shifts are largely the band's own. No other host was checked, and so no oxide or nitride.", "definitions": "Strain and stress are positive in tension. The conventional cell's a lies along x and its b in the plane of x and y, and tensors are listed as xx, yy, zz, yz, xz and xy. The elastic dipole is minus the formation energy's slope in the strain, with the atoms' chemical potentials fixed. The relaxation volume is that energy's slope in the pressure, where 1 Å³ is 6.24 meV/GPa. It's the crystal's change of volume at a fixed number of sites. An atom's listed neighbours are only its nearest, and may leave out bonds that are over about a tenth longer. A charged defect's values depend on where its electrons go, and have the Fermi level tied to the valence band's top unless they name the conduction band. Where a strain splits either edge, dipoles and slopes take its mean, while the series takes the highest valence state and the lowest conduction one. Under biaxial strain the crystal is a film on the named plane with a free face, and under uniaxial stress a bar along the named direction with free sides, both by linear elasticity. The values hold only for the printed form and its copies under the host's symmetry. Any form on an unlike site or along an unlike bond (basal instead of along c, or the reverse) wasn't strained, though it can lie close in energy and have slopes of the other sign.", "notes": ["r²SCAN has no value for the charge +2, since a carrier spread over the supercell."], "host_crystal": {"space_group": "P6_3mc", "a_b_c_Å": {"HSE06": [3.249, 3.249, 5.221], "DD-r²SCAN": [3.226, 3.226, 5.176], "r²SCAN": [3.236, 3.236, 5.211], "HSEsol": [3.215, 3.215, 5.167]}, "volume_per_atom_Å3": {"HSE06": 11.94, "DD-r²SCAN": 11.66, "r²SCAN": 11.81, "HSEsol": 11.57}, "bulk_modulus_GPa": {"HSE06": 145, "DD-r²SCAN": 158, "r²SCAN": 150, "HSEsol": 158}, "elastic_constants_in_HSE06_GPa": {"C11": 213, "C12": 121, "C13": 105, "C33": 219, "C44": 43, "C66": 46}, "band_gap_eV": {"HSE06": 2.52, "DD-r²SCAN": 3.41, "r²SCAN": 1.26, "HSEsol": 2.48}, "gap_under_pressure_meV_per_GPa": {"HSE06": 16.1, "DD-r²SCAN": 15.4, "r²SCAN": 10.3, "HSEsol": 14.6}, "dipole_to_add_per_unit_charge_for_the_conduction_band_in_HSE06_eV": [1.6, 1.6, 3.6, 0.0, 0.0, 0.0]}, "states": [{"charge": 3, "net_spin_μB": 0, "structure_in_HSE06": {"point_group_within_0.1_Å": "3m", "in_words": "One Bi has 5 O at 2.02 to 2.19 Å, and lies 0.25 Å from a site of Zn, which in the perfect crystal has 4 neighbours at a mean 1.98 Å. The host's other largest moves are O by 0.79 Å and Zn by 0.44 Å.", "nearest_atoms_Å": ["Bi 0.00 0.00 0.00", "O 0.00 2.00 -0.29", "O -1.73 -1.00 -0.29", "O 1.73 -1.00 -0.29", "O 0.00 0.00 2.08", "O 0.00 0.00 -2.19", "Zn 0.00 0.00 -5.41"]}, "Bader_charges_and_volumes_in_HSE06": "Bi +2.51 e and 14.5 Å³; the perfect host's O -1.31 e and 13.4 Å³; the perfect host's Zn +1.31 e and 10.4 Å³", "elastic_dipole_eV": {"HSE06": [23.6, 23.6, 16.3, 0.0, 0.0, 0.0], "DD-r²SCAN": [24.5, 24.5, 16.8, 0.0, 0.0, 0.0], "r²SCAN": [24.6, 24.6, 17.8, 0.0, 0.0, 0.0], "HSEsol": [24.4, 24.4, 17.0, 0.0, 0.0, 0.0]}, "relaxation_volume_Å3": {"HSE06": 23.2, "DD-r²SCAN": 22.1, "r²SCAN": 23.7, "HSEsol": 22.2}, "relaxation_volume_with_the_Fermi_level_at_the_conduction_band_Å3": {"HSE06": 31.0, "DD-r²SCAN": 29.5, "r²SCAN": 28.7, "HSEsol": 29.2}, "slopes_of_the_formation_energy": {"meV_per_%_of_biaxial_strain": {"(0 0 1)": {"HSE06": -315, "DD-r²SCAN": -317, "r²SCAN": -310, "HSEsol": -316}}, "meV_per_%_of_strain_under_uniaxial_stress": {"[1 0 0]": {"HSE06": -89, "DD-r²SCAN": -87, "r²SCAN": -82, "HSEsol": -87}}}}, {"charge": 2, "net_spin_μB": 1, "structure_in_HSE06": {"point_group_within_0.04_Å": "3m", "in_words": "One Bi has 4 O at 2.10 to 2.12 Å, and lies on a site of Zn, which in the perfect crystal has 4 neighbours at a mean 1.98 Å. The largest moments, in μB, are 0.19 on O, 0.19 on O, 0.19 on O and 0.16 on O.", "nearest_atoms_Å": ["Bi 0.00 0.00 0.00", "O 0.00 2.01 -0.61", "O -1.74 -1.01 -0.61", "O 1.74 -1.01 -0.61", "O 0.00 0.00 2.12"]}, "Bader_charges_and_volumes_in_HSE06": "Bi +2.11 e and 17.5 Å³", "elastic_dipole_eV": {"HSE06": [17.1, 17.1, 13.0, 0.0, 0.0, 0.0], "DD-r²SCAN": [18.0, 18.0, 13.9, 0.0, 0.0, 0.0], "HSEsol": [17.8, 17.8, 13.6, 0.0, 0.0, 0.0]}, "relaxation_volume_Å3": {"HSE06": 17.3, "DD-r²SCAN": 16.7, "HSEsol": 16.6}, "relaxation_volume_with_the_Fermi_level_at_the_conduction_band_Å3": {"HSE06": 22.5, "DD-r²SCAN": 21.7, "HSEsol": 21.2}, "slopes_of_the_formation_energy": {"meV_per_%_of_biaxial_strain": {"(0 0 1)": {"HSE06": -217, "DD-r²SCAN": -216, "HSEsol": -218}}, "meV_per_%_of_strain_under_uniaxial_stress": {"[1 0 0]": {"HSE06": -61, "DD-r²SCAN": -59, "HSEsol": -60}}}}, {"charge": 1, "net_spin_μB": 0, "structure_in_HSE06": {"point_group_within_0.1_Å": "3m", "in_words": "One Bi has 4 O at 2.19 to 2.21 Å, and lies on a site of Zn, which in the perfect crystal has 4 neighbours at a mean 1.98 Å.", "nearest_atoms_Å": ["Bi 0.00 0.00 0.00", "O 0.00 -2.08 -0.68", "O 1.80 1.04 -0.68", "O -1.80 1.04 -0.68", "O 0.00 0.00 2.21"]}, "Bader_charges_and_volumes_in_HSE06": "Bi +1.92 e and 18.9 Å³", "elastic_dipole_eV": {"HSE06": [13.9, 13.9, 12.4, 0.0, 0.0, 0.0], "DD-r²SCAN": [14.8, 14.8, 13.4, 0.0, 0.0, 0.0], "r²SCAN": [14.6, 14.6, 13.7, 0.0, 0.0, 0.0], "HSEsol": [14.6, 14.6, 13.2, 0.0, 0.0, 0.0]}, "relaxation_volume_Å3": {"HSE06": 14.8, "DD-r²SCAN": 14.5, "r²SCAN": 15.2, "HSEsol": 14.3}, "relaxation_volume_with_the_Fermi_level_at_the_conduction_band_Å3": {"HSE06": 17.4, "DD-r²SCAN": 17.0, "r²SCAN": 16.9, "HSEsol": 16.7}, "slopes_of_the_formation_energy": {"meV_per_%_of_biaxial_strain": {"(0 0 1)": {"HSE06": -161, "DD-r²SCAN": -158, "r²SCAN": -153, "HSEsol": -159}}, "meV_per_%_of_strain_under_uniaxial_stress": {"[1 0 0]": {"HSE06": -45, "DD-r²SCAN": -43, "r²SCAN": -40, "HSEsol": -44}}}}], "levels": [{"transition": "(+3/+2)", "above_the_valence_band_eV": {"HSE06": 0.09, "DD-r²SCAN": 0.37, "HSEsol": 0.01}, "growth_of_its_distance_from_the_valence_band_meV_per_GPa": {"HSE06": -37, "DD-r²SCAN": -33, "HSEsol": -35}, "growth_of_its_distance_from_the_conduction_band_meV_per_GPa": {"HSE06": 53, "DD-r²SCAN": 49, "HSEsol": 50}}, {"transition": "(+2/+1)", "above_the_valence_band_eV": {"HSE06": 0.38, "DD-r²SCAN": 0.77, "HSEsol": 0.31}, "growth_of_its_distance_from_the_valence_band_meV_per_GPa": {"HSE06": -16, "DD-r²SCAN": -14, "HSEsol": -14}, "growth_of_its_distance_from_the_conduction_band_meV_per_GPa": {"HSE06": 32, "DD-r²SCAN": 29, "HSEsol": 29}}], "agreement_of_the_methods": "Each of the defect's volumes and slopes has 3 to 4 methods. Of the 16 that aren't close to zero, they agree on every sign, and their range is a median 6% of the largest size. They agree on the order of the charges' volumes.", "series_in_HSE06": {"hydrostatic_pressure": {"volume_change_%": [-1.5, 0.0, 1.5], "pressure_GPa": [2.25, 0.0, -2.1], "band_gap_eV": [2.559, 2.524, 2.489], "charge_+3": {"change_in_formation_energy_meV": [310, 0, -308], "the_same_at_the_conduction_band_meV": [415, 0, -413], "mean_distance_from_Bi_to_its_5_nearest_O_Å": [2.063, 2.067, 2.071]}, "charge_+2": {"change_in_formation_energy_meV": [235, 0, -229], "the_same_at_the_conduction_band_meV": [305, 0, -300], "mean_distance_from_Bi_to_its_4_nearest_O_Å": [2.102, 2.107, 2.112]}, "charge_+1": {"change_in_formation_energy_meV": [204, 0, -197], "the_same_at_the_conduction_band_meV": [239, 0, -232], "mean_distance_from_Bi_to_its_4_nearest_O_Å": [2.19, 2.197, 2.203]}, "(+3/+2)_above_the_valence_band_eV": [0.015, 0.09, 0.169], "(+2/+1)_above_the_valence_band_eV": [0.349, 0.381, 0.413]}, "biaxial_strain_on_(0 0 1)": {"strain_%": [-2.0, -1.0, 0.0, 1.0, 2.0], "stress_GPa": [-4.88, -2.39, 0.0, 2.27, 4.43], "volume_change_per_unit_strain": 1.04, "band_gap_eV": [2.508, 2.519, 2.524, 2.523, 2.516], "rise_of_the_valence_top_beyond_its_mean_slope_meV": [2, 1, 0, 1, 3], "charge_+3": {"change_in_formation_energy_meV": [605, 308, 0, -317, -644], "the_same_at_the_conduction_band_meV": [557, 293, 0, -321, -669], "mean_distance_from_Bi_to_its_5_nearest_O_Å": [2.063, 2.065, 2.067, 2.069, 2.071]}, "charge_+2": {"change_in_formation_energy_meV": [398, 208, 0, -224, -462], "the_same_at_the_conduction_band_meV": [366, 198, 0, -226, -478], "mean_distance_from_Bi_to_its_4_nearest_O_Å": [2.098, 2.102, 2.107, 2.113, 2.12]}, "charge_+1": {"change_in_formation_energy_meV": [282, 151, 0, -169, -351], "the_same_at_the_conduction_band_meV": [266, 146, 0, -170, -359], "mean_distance_from_Bi_to_its_4_nearest_O_Å": [2.185, 2.191, 2.197, 2.203, 2.21]}, "(+3/+2)_above_the_valence_band_eV": [-0.116, -0.009, 0.09, 0.183, 0.273], "notes": ["At -2% and -1%, (+3/+2) lies in the valence band, so the charge +3 isn't stable in the gap there, though the supercell holds it."], "(+2/+1)_above_the_valence_band_eV": [0.264, 0.323, 0.381, 0.436, 0.491]}, "uniaxial_stress_along_[1 0 0]": {"strain_%": [-1.0, 0.0, 1.0], "stress_GPa": [-1.33, 0.0, 1.3], "volume_change_per_unit_strain": 0.29, "band_gap_eV": [2.506, 2.524, 2.507], "rise_of_the_valence_top_beyond_its_mean_slope_meV": [17, 0, 16], "charge_+3": {"change_in_formation_energy_meV": [137, 0, -42], "the_same_at_the_conduction_band_meV": [83, 0, -93], "mean_distance_from_Bi_to_its_5_nearest_O_Å": [2.067, 2.067, 2.068]}, "charge_+2": {"change_in_formation_energy_meV": [93, 0, -31], "the_same_at_the_conduction_band_meV": [57, 0, -65], "mean_distance_from_Bi_to_its_4_nearest_O_Å": [2.105, 2.107, 2.108]}, "charge_+1": {"change_in_formation_energy_meV": [59, 0, -32], "the_same_at_the_conduction_band_meV": [41, 0, -49], "mean_distance_from_Bi_to_its_4_nearest_O_Å": [2.195, 2.197, 2.198]}, "(+3/+2)_above_the_valence_band_eV": [0.046, 0.09, 0.101], "(+2/+1)_above_the_valence_band_eV": [0.347, 0.381, 0.38]}}, "run_times": ["HSE06 relaxation and search for lower states of the perfect supercell, in the DFT code (300 atoms): 42 s on one H200.", "HSE06 relaxation and search for lower states, in the DFT code, 3 runs (300 atoms): 56 to 68 s each on one H100.", "HSE06 relaxations and searches for lower states under strain of the perfect supercell, in the DFT code, 3 runs (300 atoms): 83 to 149 s each on one H200.", "HSE06 relaxations and searches for lower states under strain, in the DFT code, 3 runs (300 atoms): 318 to 437 s each on one H100.", "DD-r²SCAN relaxation and search for lower states of the perfect supercell, in the DFT code (300 atoms): 66 s on one H200.", "DD-r²SCAN relaxation and search for lower states, in the DFT code, 3 runs (300 atoms): 75 to 84 s each on one H100.", "r²SCAN relaxation and search for lower states of the perfect supercell, in the DFT code (300 atoms): 86 s on 32 vCPUs (AMD EPYC).", "r²SCAN relaxation and search for lower states, in the DFT code, 3 runs (300 atoms): 139 to 777 s each on 32 vCPUs (AMD EPYC, AMD EPYC 9755, Intel Xeon).", "HSEsol relaxation and search for lower states of the perfect supercell, in the DFT code (300 atoms): 69 s on one H100.", "HSEsol relaxation and search for lower states, in the DFT code, 3 runs (300 atoms): 78 to 97 s each on one H100."]}